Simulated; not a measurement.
{"formula": "Sc4Pt2Zn5", "space_group": "P2/m", "property": "Bader charges", "method": {"name": "r²SCAN, with Bader's analysis of the density", "program": "our DFT code", "known_error": "In our tests on over 100 crystals, our DFT code's and VASP's mean charges of an element differed by 0.01 e in the median, and by about 0.3 e at most, in perchlorates, where our DFT code's match a calculation with all the electrons."}, "notes": ["Sites are numbered by element in the order of the structure's list, and are given only where an element's atoms differ by 0.05 e or more.", "A Bader charge is not an oxidation state: in a salt it's usually smaller, and in an alloy it also counts how the atoms share the space.", "Our own script averages the atoms' charges, and gives any maximum of the density on a bond between two like atoms of a non-metal or metalloid to those atoms.", "Electrons between the atoms, as in an electride, count as an atom's unless the density has a maximum there.", "The values leave out spin–orbit coupling."], "structure": {"cell": {"a": 6.837, "b": 3.215, "c": 9.098, "beta": 93.1}, "sites": [["Sc", "2m", 0.2499, 0, 0.5472], ["Sc", "2m", 0.3323, 0, 0.1254], ["Pt", "2n", 0.4349, 0.5, 0.3507], ["Zn", "1b", 0, 0.5, 0], ["Zn", "2n", 0.0512, 0.5, 0.2959], ["Zn", "2n", 0.2915, 0.5, 0.8419]], "relaxed_in": "r²SCAN", "starting_structure": "a guess, made by putting other elements into a known structure and scaling its cell"}, "values": {"mean_charges_e": {"Sc": 1.55, "Pt": -1.67, "Zn": -0.57}, "charges_of_unlike_sites_e": {"Sc1": 1.58, "Sc2": 1.51, "Zn1": -0.59, "Zn2": -0.6, "Zn3": -0.52}, "mean_basin_volumes_Å3": {"Sc": 11.7, "Pt": 24.1, "Zn": 20.9}}, "ground_state": {"method": "r²SCAN", "program": "our DFT code", "energy_above_hull_meV_per_atom": 120, "magnetic_order": "none"}, "run_times": {"this_property": ["Our DFT code, r²SCAN single point with Bader charges (11 atoms, 440 k-points): 18 s on 16 vCPUs (AMD EPYC)."]}}